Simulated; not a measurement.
{"property": "how strain changes a point defect's energies", "host": "zinc-blende InP", "formula": "InP", "defect": "In on a site of P", "symbol": "In_P", "method": "Plane-wave PAW DFT, in a supercell of 256 sites with one k-point away from Γ, Gaussian smearing of 0.01 eV and no symmetry, at 0 K and without vibrations, dispersion or spin–orbit coupling. Each charge starts from its own lowest site, structure and spin, which a search of many sites, rebonded shapes and random moves had found in r²SCAN and HSE06, without strain. Other low shapes or spins were tried again here, and any that came lower was taken. HSE06 relaxed the atoms to 0.005 eV/Å without strain, and to 0.01 at each strain of the series. DD-r²SCAN and r²SCAN each moved the atoms again, without strain. Each method has its own lattice and elastic constants, and its cutoff's middle is 390 eV in HSE06, 450 eV in DD-r²SCAN and 450 eV in r²SCAN. DD-r²SCAN is a dielectric-dependent global hybrid on r²SCAN, whose 10.3% of exact exchange is the inverse of r²SCAN's optical permittivity. Each relaxed cell was searched for lower electronic states, with an open shell's net spin held. A strained one starts from the unstrained structure and magnetic order, so another form may come lower under strain. Dipoles come from the stress less the perfect supercell's, averaged over the defect's own symmetry. Charged formation energies have Kumagai and Oba's correction, with r²SCAN's static permittivity and its slope in the strain. Their dipoles take the band edge's own slope, in place of the program's estimated offset.", "known_error": "Against measurements, and as a share of their mean size, HSE06 missed the volumes of 12 dopants in Si, Ge, GaAs and diamond by 20% on average, the pressure shifts of 16 levels in Si, Ge, GaAs and InP by 19%, and the traceless dipoles of 6 defects in Si and diamond by 26%, with every clear sign right. Most of those levels' shifts are largely the band's own. No other host was checked, and so no oxide or nitride.", "definitions": "Strain and stress are positive in tension. The conventional cell's a lies along x and its b in the plane of x and y, and tensors are listed as xx, yy, zz, yz, xz and xy. The elastic dipole is minus the formation energy's slope in the strain, with the atoms' chemical potentials fixed. The relaxation volume is that energy's slope in the pressure, where 1 Å³ is 6.24 meV/GPa. It's the crystal's change of volume at a fixed number of sites. An atom's listed neighbours are only its nearest, and may leave out bonds that are over about a tenth longer. A charged defect's values depend on where its electrons go, and have the Fermi level tied to the valence band's top unless they name the conduction band. Where a strain splits either edge, dipoles and slopes take its mean, while the series takes the highest valence state and the lowest conduction one. Under biaxial strain the crystal is a film on the named plane with a free face, and under uniaxial stress a bar along the named direction with free sides, both by linear elasticity. Planes or directions that are alike in HSE06 are listed apart where another method tells them apart. They may be alike only by chance. Otherwise that method's state has less symmetry, or a slight distortion was averaged away in HSE06, and then which of them is singled out is arbitrary. Slopes are for the printed orientation under each equivalent plane or direction. The series takes at each sign the one that lowers the energy most, as if the defect could turn. Each charge is oriented and turned by itself, so the difference of two charges' printed slopes needn't be a level's.", "notes": ["At the charge 0: Another spin lay close in the search, so the spin is uncertain.", "By the search it can also take the charge -2, +2 and +4, at which it wasn't strained."], "host_crystal": {"space_group": "F-43m", "a_b_c_Å": {"HSE06": [5.902, 5.902, 5.902], "DD-r²SCAN": [5.892, 5.892, 5.892], "r²SCAN": [5.907, 5.907, 5.907]}, "volume_per_atom_Å3": {"HSE06": 25.7, "DD-r²SCAN": 25.57, "r²SCAN": 25.76}, "bulk_modulus_GPa": {"HSE06": 69, "DD-r²SCAN": 71, "r²SCAN": 68}, "elastic_constants_in_HSE06_GPa": {"C11": 100, "C12": 54, "C44": 47}, "band_gap_eV": {"HSE06": 1.36, "DD-r²SCAN": 1.53, "r²SCAN": 1.03}, "gap_under_pressure_meV_per_GPa": {"HSE06": 88.5, "DD-r²SCAN": 87.7, "r²SCAN": 85.5}, "dipole_to_add_per_unit_charge_for_the_conduction_band_in_HSE06_eV": [6.1, 6.1, 6.1, 0.0, 0.0, 0.0]}, "states": [{"charge": 1, "net_spin_μB": 3, "structure_in_HSE06": {"point_group_within_0.04_Å": "-43m", "in_words": "One In has 4 In at 2.85 Å, and lies on a site of P, which in the perfect crystal has 4 neighbours at a mean 2.56 Å. The largest moments, in μB, are 0.85 on In, 0.23 on In, 0.23 on In and 0.23 on In.", "nearest_atoms_Å": ["In 0.00 0.00 0.00", "In -1.65 -1.65 1.65", "In 1.65 1.65 1.65", "In 1.65 -1.65 -1.65", "In -1.65 1.65 -1.65"]}, "Bader_charges_and_volumes_in_HSE06": "In -0.03 e and 34.0 Å³; the perfect host's In +0.99 e and 21.4 Å³; the perfect host's P -0.99 e and 30.0 Å³", "elastic_dipole_eV": {"HSE06": [9.1, 9.1, 9.1, 0.0, 0.0, 0.0], "DD-r²SCAN": [8.9, 8.9, 8.9, 0.0, 0.0, 0.0], "r²SCAN": [8.6, 8.6, 8.6, 0.0, 0.0, 0.0]}, "relaxation_volume_Å3": {"HSE06": 21.0, "DD-r²SCAN": 20.1, "r²SCAN": 20.2}, "relaxation_volume_with_the_Fermi_level_at_the_conduction_band_Å3": {"HSE06": 35.1, "DD-r²SCAN": 34.2, "r²SCAN": 33.9}, "slopes_of_the_formation_energy": {"meV_per_%_of_biaxial_strain": {"(0 0 1), (0 1 0), (1 0 0)": {"HSE06": -84, "DD-r²SCAN": -81, "r²SCAN": -78}}, "meV_per_%_of_strain_under_uniaxial_stress": {"[1 1 0], [1 -1 0], [1 0 -1], [0 1 1], [0 1 -1], [1 0 1]": {"HSE06": -42, "DD-r²SCAN": -40, "r²SCAN": -39}}}}, {"charge": 0, "net_spin_μB": 2, "structure_in_HSE06": {"point_group_within_0.04_Å": "mm2", "in_words": "One In has 4 In at 2.71 to 2.84 Å, and lies on a site of P, which in the perfect crystal has 4 neighbours at a mean 2.56 Å. The largest moments, in μB, are 0.54 on In, 0.24 on In and 0.24 on In.", "nearest_atoms_Å": ["In 0.00 0.00 0.00", "In -1.63 -1.63 1.43", "In 1.63 1.63 1.43", "In 1.62 -1.62 -1.68", "In -1.62 1.62 -1.68"]}, "Bader_charges_and_volumes_in_HSE06": "In -0.09 e and 32.5 Å³", "elastic_dipole_eV": {"HSE06": [8.9, 8.9, 7.2, 0.0, 0.0, 2.9], "DD-r²SCAN": [8.8, 8.8, 7.1, 0.0, 0.0, 3.0], "r²SCAN": [8.6, 8.6, 6.9, 0.0, 0.0, 2.9]}, "relaxation_volume_Å3": {"HSE06": 19.3, "DD-r²SCAN": 18.6, "r²SCAN": 18.8}, "slopes_of_the_formation_energy": {"meV_per_%_of_biaxial_strain": {"(0 0 1)": {"HSE06": -102, "DD-r²SCAN": -100, "r²SCAN": -97}, "(0 1 0), (1 0 0)": {"HSE06": -65, "DD-r²SCAN": -63, "r²SCAN": -61}}, "meV_per_%_of_strain_under_uniaxial_stress": {"[1 1 0]": {"HSE06": -79, "DD-r²SCAN": -80, "r²SCAN": -77}, "[1 -1 0]": {"HSE06": -21, "DD-r²SCAN": -19, "r²SCAN": -19}, "[1 0 -1], [0 1 1], [0 1 -1], [1 0 1]": {"HSE06": -32, "DD-r²SCAN": -31, "r²SCAN": -30}}}}, {"charge": -1, "net_spin_μB": 1, "structure_in_HSE06": {"point_group_within_0.04_Å": "3m", "in_words": "One In has 4 In at 2.67 to 2.82 Å, and lies on a site of P, which in the perfect crystal has 4 neighbours at a mean 2.56 Å. The largest moments, in μB, are 0.26 on In and 0.24 on In.", "nearest_atoms_Å": ["In 0.00 0.00 0.00", "In -1.48 1.48 -1.66", "In -1.48 -1.66 1.48", "In 1.66 1.48 1.48", "In 1.63 -1.63 -1.63"]}, "Bader_charges_and_volumes_in_HSE06": "In -0.12 e and 31.1 Å³", "elastic_dipole_eV": {"HSE06": [8.6, 8.6, 8.6, -2.0, 2.0, 2.0], "DD-r²SCAN": [8.5, 8.5, 8.5, -2.1, 2.1, 2.1], "r²SCAN": [9.1, 5.6, 9.1, 0.0, 0.0, 0.0]}, "relaxation_volume_Å3": {"HSE06": 19.8, "DD-r²SCAN": 19.1, "r²SCAN": 18.6}, "relaxation_volume_with_the_Fermi_level_at_the_conduction_band_Å3": {"HSE06": 5.6, "DD-r²SCAN": 5.1, "r²SCAN": 4.9}, "slopes_of_the_formation_energy": {"meV_per_%_of_biaxial_strain": {"(0 0 1), (1 0 0)": {"HSE06": -80, "DD-r²SCAN": -77, "r²SCAN": -48}, "(0 1 0)": {"HSE06": -80, "DD-r²SCAN": -77, "r²SCAN": -120}}, "meV_per_%_of_strain_under_uniaxial_stress": {"[1 1 0], [0 1 -1]": {"HSE06": -60, "DD-r²SCAN": -59, "r²SCAN": -24}, "[1 -1 0], [0 1 1]": {"HSE06": -19, "DD-r²SCAN": -17, "r²SCAN": -24}, "[1 0 -1]": {"HSE06": -19, "DD-r²SCAN": -17, "r²SCAN": -60}, "[1 0 1]": {"HSE06": -60, "DD-r²SCAN": -59, "r²SCAN": -60}}}}], "levels": [{"transition": "(+1/0)", "above_the_valence_band_eV": {"HSE06": 0.72, "DD-r²SCAN": 0.73, "r²SCAN": 0.5}, "growth_of_its_distance_from_the_valence_band_meV_per_GPa": {"HSE06": -10, "DD-r²SCAN": -10, "r²SCAN": -9}, "growth_of_its_distance_from_the_conduction_band_meV_per_GPa": {"HSE06": 99, "DD-r²SCAN": 97, "r²SCAN": 94}}, {"transition": "(0/-1)", "above_the_valence_band_eV": {"HSE06": 0.99, "DD-r²SCAN": 1.02, "r²SCAN": 0.77}, "growth_of_its_distance_from_the_valence_band_meV_per_GPa": {"HSE06": 3, "DD-r²SCAN": 3, "r²SCAN": -1}, "growth_of_its_distance_from_the_conduction_band_meV_per_GPa": {"HSE06": 85, "DD-r²SCAN": 84, "r²SCAN": 86}}], "agreement_of_the_methods": "Each of the defect's volumes and slopes has 3 methods. Of the 21 that aren't close to zero, they agree on every sign, and their range is a median 7% of the largest size. They agree on the order of the charges' volumes.", "series_in_HSE06": {"hydrostatic_pressure": {"volume_change_%": [-1.5, 0.0, 1.5], "pressure_GPa": [1.08, 0.0, -1.0], "band_gap_eV": [1.456, 1.364, 1.272], "charge_+1": {"change_in_formation_energy_meV": [136, 0, -134], "the_same_at_the_conduction_band_meV": [228, 0, -227], "mean_distance_from_In_to_its_4_nearest_In_Å": [2.838, 2.855, 2.871]}, "charge_0": {"change_in_formation_energy_meV": [126, 0, -125], "mean_distance_from_In_to_its_4_nearest_In_Å": [2.759, 2.774, 2.789]}, "charge_-1": {"change_in_formation_energy_meV": [128, 0, -129], "mean_distance_from_In_to_its_4_nearest_In_Å": [2.693, 2.707, 2.72]}, "(+1/0)_above_the_valence_band_eV": [0.71, 0.721, 0.73], "(0/-1)_above_the_valence_band_eV": [0.996, 0.993, 0.989]}, "biaxial_strain_on_(0 0 1)_unless_another_is_named": {"strain_%": [-2.0, -1.0, 0.0, 1.0, 2.0], "stress_GPa": [-2.05, -0.99, 0.0, 0.94, 1.82], "volume_change_per_unit_strain": 0.93, "band_gap_eV": [1.398, 1.384, 1.364, 1.24, 1.119], "rise_of_the_valence_top_beyond_its_mean_slope_meV": [75, 36, 0, 66, 127], "what_spin–orbit_coupling_would_add_to_that_rise_meV": [-3, -2, 0, -21, -28], "charge_+1": {"change_in_formation_energy_meV": [227, 116, 0, -22, -55], "the_same_at_the_conduction_band_meV": [261, 136, 0, -146, -300], "mean_distance_from_In_to_its_4_nearest_In_Å": [2.834, 2.844, 2.855, 2.865, 2.877]}, "charge_0": {"plane": ["(0 1 0)", "(0 1 0)", null, "(0 0 1)", "(0 0 1)"], "change_in_formation_energy_meV": [22, 24, 0, -104, -210], "mean_distance_from_In_to_its_4_nearest_In_Å": [2.744, 2.754, 2.774, 2.783, 2.793]}, "charge_-1": {"change_in_formation_energy_meV": [8, 13, 0, -183, -371], "mean_distance_from_In_to_its_4_nearest_In_Å": [2.686, 2.694, 2.707, 2.704, 2.712]}, "(+1/0)_above_the_valence_band_eV": [0.516, 0.628, 0.721, 0.639, 0.565], "(0/-1)_above_the_valence_band_eV": [0.979, 0.982, 0.993, 0.914, 0.832]}, "uniaxial_stress_along_[1 1 0]_unless_another_is_named": {"strain_%": [-1.0, 0.0, 1.0], "stress_GPa": [-0.97, 0.0, 0.94], "volume_change_per_unit_strain": 0.46, "band_gap_eV": [1.339, 1.364, 1.302], "rise_of_the_valence_top_beyond_its_mean_slope_meV": [51, 0, 32], "what_spin–orbit_coupling_would_add_to_that_rise_meV": [-18, 0, -8], "charge_+1": {"change_in_formation_energy_meV": [91, 0, -11], "the_same_at_the_conduction_band_meV": [65, 0, -74], "mean_distance_from_In_to_its_4_nearest_In_Å": [2.849, 2.855, 2.86]}, "charge_0": {"direction": ["[1 -1 0]", null, "[1 1 0]"], "change_in_formation_energy_meV": [18, 0, -79], "mean_distance_from_In_to_its_4_nearest_In_Å": [2.77, 2.774, 2.778]}, "charge_-1": {"direction": ["[1 -1 0]", null, "[1 1 0]"], "change_in_formation_energy_meV": [-62, 0, -92], "mean_distance_from_In_to_its_4_nearest_In_Å": [2.697, 2.707, 2.71]}, "(+1/0)_above_the_valence_band_eV": [0.648, 0.721, 0.653], "(0/-1)_above_the_valence_band_eV": [0.913, 0.993, 0.98]}}, "run_times": ["HSE06 relaxation and search for lower states of the perfect supercell, in the DFT code (256 atoms): 72 s on one H200.", "HSE06 relaxation and search for lower states, in the DFT code, 5 runs (256 atoms): 67 to 152 s each on one H100.", "HSE06 relaxations and searches for lower states under strain of the perfect supercell, in the DFT code, 4 runs (256 atoms): 112 to 225 s each on one H200.", "HSE06 relaxations and searches for lower states under strain, in the DFT code, 3 runs (256 atoms): 478 to 647 s each on one H100.", "r²SCAN relaxation and search for lower states of the perfect supercell, in the DFT code (256 atoms): 167 s on 32 vCPUs (AMD EPYC).", "r²SCAN relaxation, in the DFT code (256 atoms): 820 s on 32 vCPUs (AMD EPYC 9755).", "r²SCAN relaxation, in the DFT code (256 atoms): 443 s on 16 vCPUs (AMD EPYC 9755).", "HSE06 relaxation, in the DFT code, 2 runs (256 atoms): 34 to 58 s each on one H100.", "HSE06 relaxations and searches for lower states under strain of the perfect supercell, in the DFT code (256 atoms): 220 s on one H100.", "DD-r²SCAN relaxation and search for lower states of the perfect supercell, in the DFT code (256 atoms): 83 s on one H200.", "DD-r²SCAN relaxation and search for lower states, in the DFT code, 3 runs (256 atoms): 91 to 114 s each on one H100.", "r²SCAN relaxation and search for lower states, in the DFT code, 3 runs (256 atoms): 472 to 1,346 s each on 32 vCPUs (AMD EPYC 9755)."]}